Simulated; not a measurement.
{"material": "C2/m AlNbO₄(001) on R-3m CuInO₂(11-20)", "family": "junctions of semiconductors and insulators", "design": {"substrate": "CuInO2", "film": "AlNbO4", "fit": 1}, "method": "One abrupt interface between two stoichiometric slabs in vacuum, at 0 K, with the film strained to the substrate. Indices are on the axes of each space group's standard setting. Each crystal was relaxed beforehand in r²SCAN+rVV10 in VASP. The learned potential PET-MAD ranked its faces and endings, and with D3 chose the arrangement, and but for magnetic metals and some other magnets set the film's thinning and inner displacements and each slab's far face, which DFT holds as they are. r²SCAN+rVV10 in our DFT code (PAW, 480 eV, dipole correction) relaxed up to 6 Å on each side of the interface, and the same atoms of each slab alone, for up to three pairs of endings. The values are those of the pair with the highest work of separation less the cost of its two cuts, which is the potential's less what the bare slabs gain in DFT. Band edges are those of the unstrained bulk crystals in HSE06, plus any spin–orbit shift from r²SCAN in VASP, lined up by the atoms' potentials in each slab's middle, and followed to the interface along any field there.", "check_against_measurements": {"summary": "The valence offsets were compared with published measurements on 103 pairs, whatever face was measured, and the conduction offsets on 40, many of them derived from measured gaps. They were 0.91 and 0.93 eV off (root mean square). Half of the valence offsets were within 0.38 eV, but 19 missed by over 1 eV, and the worst by 3.9 eV. Sorted afterwards, those with a face that is said to be made neutral by a partly filled plane, or with a warning of a field, did no better than predicting no change, and those with a gap of over 6 eV were about 1.2 eV off. The work and the dipole are unchecked. About a fifth of the library was added after this comparison: most of its magnets, ordered alloys and semimetals, every crystal of over 24 atoms, and those with Pr, Nd or a noble gas.", "properties": {"valence offset": {"bar": "missed, with a mean error in a change of 0.92 eV, against a bar of 0.35 and 1.76 for predicting no change", "least_change_taken_as_resolved": "0.95 eV"}, "conduction offset": {"bar": "missed, with a mean error in a change of 0.70 eV, against a bar of 0.35 and 1.42 for predicting no change", "least_change_taken_as_resolved": "0.95 eV"}}}, "known_limit": "Our DFT code often warns that a k-mesh, which is shifted off Γ, lacks the crystal's symmetry. For 107 bulk crystals with that warning, the HSE06 gaps were within 0.1 eV of VASP's. Its effect on the slabs is untested.", "warnings": ["Nothing tests how far the two crystals would react in time, or whether this interface could be grown. Other faces, endings or oxygen contents can give very different values."], "substrate": {"formula": "CuInO2", "space_group": "R-3m", "lattice_lengths_A": [3.299, 3.299, 17.358], "face": "(11-20)", "cells_in_the_ending": 1, "outer_planes_before_relaxing": "CuInO₂, CuInO₂ at 1.6 Å", "on_the_relaxed_bare_face": "each element's outermost atom lies at a depth of 0.0 Å for O, 0.1 Å for In and 0.1 Å for Cu", "hse06_gap_eV": 1.69, "r2scan_rvv10_gap_without_spin_orbit_coupling_eV": 0.66, "spin_orbit_coupling_included": true, "bare_ionisation_energy_eV": 5.28, "bare_electron_affinity_eV": 3.59}, "film": {"formula": "AlNbO4", "space_group": "C2/m", "lattice_lengths_A": [12.107, 3.755, 6.469], "face": "(001)", "cells_in_the_ending": 1, "outer_planes_before_relaxing": "AlO₂, NbO at 0.5 Å, O at 2.1 Å, O at 2.4 Å", "on_the_relaxed_bare_face": "each element's outermost atom lies at a depth of 0.0 Å for O, 0.5 Å for Al and 0.8 Å for Nb", "note": "The lattice lengths are the unstrained crystal's, and the bare levels the strained film's.", "hse06_gap_eV": 5.12, "r2scan_rvv10_gap_without_spin_orbit_coupling_eV": 4.04, "spin_orbit_coupling_included": true, "bare_ionisation_energy_eV": 8.49, "bare_electron_affinity_eV": 3.37}, "fit": "3 cells of AlNbO₄(001) on 2 of CuInO₂(11-20), with [110] along [1-10-1], in 66.1 Å² and 220 atoms; the film is strained by +1.5% and −4.4% in the plane and +1.4% along its normal", "values": {"valence_offset_eV": -3.25, "conduction_offset_eV": 0.18, "work_of_separation_J_per_m2": 0.75, "shortest_distance_across_A": 1.88, "interface_dipole_eV": -0.04, "alignment": "straddling (type I), with the lower conduction edge in CuInO₂ and the higher valence edge in CuInO₂"}, "standard_errors": {}, "definitions": {"valence_offset_eV": "The film's valence edge less the substrate's.", "conduction_offset_eV": "The film's conduction edge less the substrate's.", "work_of_separation_J_per_m2": "The energy to part the interface into two relaxed slabs, with the film still strained.", "shortest_distance_across_A": "The shortest distance between an atom of the substrate and one of the film.", "interface_dipole_eV": "How far joining raises the film's levels against the substrate's, from where a common vacuum level puts them."}, "search": ["the learned potential PET-MAD, with D3's dispersion, relaxed 32 placings, and has a work of separation of 0.83 J/m² for this one", "CuInO₂ ends, before relaxing and in one cell of its face, in CuInO₂, CuInO₂ at 1.6 Å", "AlNbO₄ ends, before relaxing and in one cell of its face, in AlO₂, NbO at 0.5 Å, O at 2.1 Å, O at 2.4 Å"], "other_endings": [], "bonding": "shortest distance across 1.88 Å (Al–O, the film's atom first); contacts within 1.17 times their covalent radii and 0.7 Å of both atoms' shortest: Al–O 1.5 per nm² at 1.88 Å, O–In 3.0 per nm² at 2.23–2.38 Å, Nb–Cu 1.5 per nm² at 3.32 Å", "structure": {"cell_A": [[1.905, 5.786, 0.0], [-9.524, 5.786, 0.0], [0.0, 0.0, 53.76]], "symbols": "Cu In O O Cu In O O Cu In O O Cu In O O Cu In O O Cu In O O Cu In O O Cu In O O Cu In O O Cu In O O Cu In O O Cu In O O Cu In O O Cu In O O Cu In O O Cu In O O Cu In O O Cu In O O Cu In O O Cu In O O Cu In O O Cu In O O Cu In O O Cu In O O Cu In O O Cu In O O Cu In O O Cu In O O O O Al O Nb O O Nb O Al O O O O Al O Nb O O Nb O Al O O O O Al O Nb O O Nb O Al O O O O Al O Nb O O Nb O Al O O O O Al O Nb O O Nb O Al O O O O Al O Nb O O Nb O Al O O O O Al O Nb O O Nb O Al O O O O Al O Nb O O Nb O Al O O O O Al O Nb O O Nb O Al O O", "substrate_atoms": 112, "positions_from_the_learned_potential_A": [[-0.95, 5.77, 6.71], [-8.57, 8.67, 6.68], [-0.78, 3.95, 6.58], [-1.13, 7.6, 6.59], [1.9, 5.78, 8.33], [-1.9, 2.89, 8.11], [-3.77, 3.97, 8.25], [-0.04, 1.8, 8.25], [-0.95, 5.78, 9.82], [-8.57, 8.68, 9.86], [-0.95, 3.95, 9.83], [-2.85, 1.83, 9.83], [1.9, 5.79, 11.48], [-1.9, 2.89, 11.48], [-3.81, 3.95, 11.48], [-0.0, 1.83, 11.48], [-0.95, 5.79, 13.13], [0.95, 2.89, 13.13], [-0.95, 3.95, 13.13], [-2.86, 1.83, 13.13], [1.9, 5.79, 14.78], [-1.9, 2.89, 14.78], [-3.81, 3.95, 14.78], [-0.0, 1.83, 14.78], [-0.95, 5.79, 16.43], [0.95, 2.89, 16.43], [-0.95, 3.95, 16.43], [-2.86, 1.83, 16.43], [1.9, 5.79, 18.08], [-1.9, 2.89, 18.08], [-3.81, 3.95, 18.08], [-0.0, 1.83, 18.08], [-0.95, 5.79, 19.73], [0.95, 2.89, 19.73], [-0.95, 3.95, 19.73], [-2.86, 1.83, 19.73], [1.9, 5.79, 21.38], [-1.9, 2.89, 21.38], [-3.81, 3.95, 21.38], [-0.0, 1.83, 21.38], [-0.95, 5.79, 23.02], [0.95, 2.89, 23.02], [-0.95, 3.95, 23.02], [-2.86, 1.83, 23.02], [-0.01, 0.01, 24.72], [-1.89, 2.9, 24.7], [-3.77, 3.99, 24.58], [0.02, 1.84, 24.71], [-0.96, 5.77, 26.3], [0.91, 2.92, 26.43], [-0.95, 3.94, 26.36], [-2.86, 1.81, 26.31], [-3.76, 5.97, 27.5], [-2.06, 2.92, 28.03], [-3.6, 4.19, 27.61], [-0.22, 1.87, 28.17], [-6.67, 5.77, 6.71], [-2.86, 8.67, 6.68], [-6.49, 3.95, 6.58], [-6.84, 7.6, 6.59], [-3.81, 5.78, 8.33], [-5.71, 8.67, 8.11], [-7.58, 9.76, 8.25], [-3.85, 7.59, 8.25], [-6.66, 5.78, 9.82], [-2.86, 8.68, 9.86], [-4.76, 9.74, 9.83], [-6.66, 7.61, 9.83], [-3.81, 5.79, 11.48], [-5.71, 8.68, 11.48], [-7.62, 9.74, 11.48], [-3.81, 7.62, 11.48], [-6.67, 5.79, 13.13], [-2.86, 8.68, 13.13], [-4.76, 9.74, 13.13], [-6.67, 7.62, 13.13], [-3.81, 5.79, 14.78], [-5.71, 8.68, 14.78], [-7.62, 9.74, 14.78], [-3.81, 7.62, 14.78], [-6.67, 5.79, 16.43], [-2.86, 8.68, 16.43], [-4.76, 9.74, 16.43], [-6.67, 7.62, 16.43], [-3.81, 5.79, 18.08], [-5.71, 8.68, 18.08], [-7.62, 9.74, 18.08], [-3.81, 7.62, 18.08], [-6.67, 5.79, 19.73], [-2.86, 8.68, 19.73], [-4.76, 9.74, 19.73], [-6.67, 7.62, 19.73], [-3.81, 5.79, 21.38], [-5.71, 8.68, 21.38], [-7.62, 9.74, 21.38], [-3.81, 7.62, 21.38], [-6.67, 5.79, 23.02], [-2.86, 8.68, 23.02], [-4.76, 9.74, 23.02], [-6.67, 7.62, 23.02], [-3.78, 5.82, 24.67], [-5.74, 8.71, 24.64], [-7.64, 9.75, 24.63], [-3.82, 7.65, 24.64], [-6.61, 5.88, 26.16], [-4.72, 2.99, 26.29], [-6.6, 4.08, 26.15], [-6.68, 7.68, 26.31], [-0.05, 0.11, 27.62], [-5.64, 8.89, 27.78], [-7.45, 9.91, 27.65], [-3.89, 7.77, 27.79], [-6.18, 5.49, 47.18], [-4.27, 7.61, 46.93], [-6.18, 7.22, 46.7], [-6.18, 9.13, 46.79], [-6.18, 3.82, 46.4], [-6.18, 7.08, 44.91], [-6.18, 3.98, 44.61], [-6.18, 7.27, 43.13], [-4.27, 7.72, 42.91], [-6.18, 3.8, 42.76], [-6.18, 9.31, 42.54], [-6.18, 5.56, 42.46], [-6.18, 7.43, 40.81], [-4.27, 9.48, 40.75], [-6.18, 9.2, 40.54], [-4.27, 5.28, 40.36], [-6.18, 5.72, 40.13], [-6.18, 9.02, 38.7], [-6.18, 5.87, 38.34], [-6.18, 9.17, 36.91], [-6.18, 3.83, 36.67], [-6.18, 5.7, 36.5], [-4.27, 5.41, 36.28], [-6.18, 7.46, 36.23], [-6.18, 9.35, 34.6], [-6.19, 5.58, 34.52], [-4.27, 5.29, 34.33], [-4.27, 7.16, 34.13], [-6.18, 7.62, 34.0], [-4.3, 5.04, 32.51], [-6.21, 7.88, 32.24], [-4.31, 5.16, 30.73], [-6.22, 5.65, 30.37], [-6.12, 7.56, 30.54], [-4.37, 7.18, 30.34], [-4.51, 3.5, 30.02], [1.44, 5.49, 47.18], [-8.08, 7.61, 46.93], [-0.46, 1.43, 46.7], [-0.46, 3.34, 46.79], [-8.08, 9.6, 46.4], [-0.46, 1.3, 44.91], [-8.08, 9.77, 44.61], [-0.47, 1.48, 43.13], [-8.08, 7.72, 42.91], [-8.08, 9.59, 42.76], [-0.46, 3.52, 42.54], [1.44, 5.56, 42.46], [-0.46, 1.65, 40.81], [-8.08, 9.48, 40.75], [-0.46, 3.41, 40.54], [-8.08, 5.28, 40.36], [1.44, 5.72, 40.13], [-0.46, 3.24, 38.7], [1.44, 5.87, 38.34], [-0.46, 3.38, 36.91], [-8.08, 9.62, 36.67], [1.44, 5.7, 36.5], [-8.08, 5.41, 36.28], [-0.46, 1.67, 36.23], [-0.45, 3.55, 34.46], [1.44, 5.6, 34.47], [-8.11, 5.32, 34.33], [-8.1, 7.17, 34.09], [-0.46, 1.86, 33.75], [-8.14, 5.11, 32.43], [-0.44, 2.05, 31.94], [-8.1, 5.25, 30.67], [1.47, 5.85, 30.24], [-0.1, 1.98, 30.08], [-7.9, 7.29, 30.18], [-6.02, 9.28, 29.91], [-2.37, 5.49, 47.18], [-2.37, 1.82, 46.93], [-2.37, 7.22, 46.7], [-4.27, 3.34, 46.79], [-2.37, 3.82, 46.4], [-2.37, 7.08, 44.91], [-2.37, 3.98, 44.61], [-2.37, 7.27, 43.13], [-2.37, 1.93, 42.91], [-2.37, 3.8, 42.76], [-4.27, 3.52, 42.54], [-2.37, 5.56, 42.46], [-2.37, 7.43, 40.81], [-2.37, 3.69, 40.75], [-4.27, 3.41, 40.54], [-0.46, 5.28, 40.36], [-2.37, 5.72, 40.13], [-4.27, 3.24, 38.7], [-2.37, 5.87, 38.34], [-4.27, 3.38, 36.91], [-2.37, 3.83, 36.67], [-2.37, 5.7, 36.5], [-0.46, 5.41, 36.28], [-2.37, 7.46, 36.23], [-4.27, 3.53, 34.58], [-2.35, 5.59, 34.5], [-0.44, 5.32, 34.28], [-0.44, 7.2, 34.1], [-2.36, 7.61, 33.91], [-0.43, 5.24, 32.35], [-2.31, 7.67, 32.12], [-0.48, 5.44, 30.58], [-2.46, 5.63, 30.3], [-2.58, 7.56, 30.33], [-0.76, 7.3, 29.74], [-0.56, 3.74, 29.81]], "relaxed_positions_A": [[-0.95, 5.77, 6.71], [-8.57, 8.67, 6.68], [-0.78, 3.95, 6.58], [-1.13, 7.6, 6.59], [1.9, 5.78, 8.33], [-1.9, 2.89, 8.11], [-3.77, 3.97, 8.25], [-0.04, 1.8, 8.25], [-0.95, 5.78, 9.82], [-8.57, 8.68, 9.86], [-0.95, 3.95, 9.83], [-2.85, 1.83, 9.83], [1.9, 5.79, 11.48], [-1.9, 2.89, 11.48], [-3.81, 3.95, 11.48], [0.0, 1.83, 11.48], [-0.95, 5.79, 13.13], [0.95, 2.89, 13.13], [-0.95, 3.95, 13.13], [-2.86, 1.83, 13.13], [1.9, 5.79, 14.78], [-1.9, 2.89, 14.78], [-3.81, 3.95, 14.78], [0.0, 1.83, 14.78], [-0.95, 5.79, 16.43], [0.95, 2.89, 16.43], [-0.95, 3.95, 16.43], [-2.86, 1.83, 16.43], [1.9, 5.79, 18.08], [-1.9, 2.89, 18.08], [-3.81, 3.95, 18.08], [0.0, 1.83, 18.08], [-0.95, 5.79, 19.73], [0.95, 2.89, 19.73], [-0.95, 3.95, 19.73], [-2.86, 1.83, 19.73], [1.9, 5.79, 21.38], [-1.9, 2.89, 21.38], [-3.81, 3.95, 21.38], [0.0, 1.83, 21.38], [-0.95, 5.79, 23.02], [0.95, 2.89, 23.02], [-0.95, 3.95, 23.02], [-2.86, 1.83, 23.02], [-0.0, 0.01, 24.73], [-1.89, 2.9, 24.68], [-3.77, 3.98, 24.61], [0.02, 1.84, 24.73], [-0.94, 5.78, 26.3], [0.94, 2.93, 26.4], [-0.94, 3.95, 26.36], [-2.86, 1.82, 26.32], [-3.77, 5.98, 27.57], [-2.03, 2.94, 27.98], [-3.62, 4.19, 27.65], [-0.23, 1.86, 28.2], [-6.67, 5.77, 6.71], [-2.86, 8.67, 6.68], [-6.49, 3.95, 6.58], [-6.84, 7.6, 6.59], [-3.81, 5.78, 8.33], [-5.71, 8.67, 8.11], [-7.58, 9.76, 8.25], [-3.85, 7.59, 8.25], [-6.66, 5.78, 9.82], [-2.86, 8.68, 9.86], [-4.76, 9.74, 9.83], [-6.66, 7.61, 9.83], [-3.81, 5.79, 11.48], [-5.71, 8.68, 11.48], [-7.62, 9.74, 11.48], [-3.81, 7.62, 11.48], [-6.67, 5.79, 13.13], [-2.86, 8.68, 13.13], [-4.76, 9.74, 13.13], [-6.67, 7.62, 13.13], [-3.81, 5.79, 14.78], [-5.71, 8.68, 14.78], [-7.62, 9.74, 14.78], [-3.81, 7.62, 14.78], [-6.67, 5.79, 16.43], [-2.86, 8.68, 16.43], [-4.76, 9.74, 16.43], [-6.67, 7.62, 16.43], [-3.81, 5.79, 18.08], [-5.71, 8.68, 18.08], [-7.62, 9.74, 18.08], [-3.81, 7.62, 18.08], [-6.67, 5.79, 19.73], [-2.86, 8.68, 19.73], [-4.76, 9.74, 19.73], [-6.67, 7.62, 19.73], [-3.81, 5.79, 21.38], [-5.71, 8.68, 21.38], [-7.62, 9.74, 21.38], [-3.81, 7.62, 21.38], [-6.67, 5.79, 23.02], [-2.86, 8.68, 23.02], [-4.76, 9.74, 23.02], [-6.67, 7.62, 23.02], [-3.78, 5.82, 24.66], [-5.73, 8.7, 24.63], [-7.64, 9.75, 24.65], [-3.81, 7.65, 24.67], [-6.62, 5.88, 26.2], [-4.72, 2.98, 26.29], [-6.6, 4.07, 26.16], [-6.67, 7.67, 26.34], [-0.04, 0.1, 27.63], [-5.63, 8.89, 27.78], [-7.46, 9.88, 27.71], [-3.85, 7.78, 27.86], [-6.2, 5.5, 47.2], [-4.3, 7.62, 46.95], [-6.2, 7.23, 46.72], [-6.2, 9.14, 46.81], [-6.2, 3.83, 46.42], [-6.2, 7.1, 44.93], [-6.2, 4.0, 44.63], [-6.2, 7.28, 43.15], [-4.3, 7.73, 42.93], [-6.2, 3.82, 42.78], [-6.2, 9.32, 42.56], [-6.2, 5.57, 42.48], [-6.2, 7.45, 40.83], [-4.3, 9.49, 40.77], [-6.2, 9.21, 40.56], [-4.3, 5.29, 40.38], [-6.2, 5.74, 40.15], [-6.2, 9.04, 38.72], [-6.2, 5.88, 38.36], [-6.2, 9.18, 36.93], [-6.2, 3.84, 36.69], [-6.2, 5.71, 36.52], [-4.3, 5.43, 36.31], [-6.2, 7.47, 36.25], [-6.21, 9.36, 34.65], [-6.22, 5.59, 34.54], [-4.29, 5.3, 34.32], [-4.29, 7.17, 34.14], [-6.2, 7.63, 34.01], [-4.33, 5.04, 32.52], [-6.24, 7.9, 32.26], [-4.33, 5.17, 30.73], [-6.25, 5.66, 30.39], [-6.15, 7.57, 30.55], [-4.4, 7.2, 30.39], [-4.53, 3.51, 30.04], [1.42, 5.5, 47.2], [-8.11, 7.62, 46.95], [-0.49, 1.45, 46.72], [-0.49, 3.35, 46.81], [-8.11, 9.62, 46.42], [-0.49, 1.31, 44.93], [-8.11, 9.78, 44.63], [-0.49, 1.5, 43.15], [-8.11, 7.73, 42.93], [-8.11, 9.6, 42.78], [-0.49, 3.54, 42.56], [1.42, 5.57, 42.48], [-0.49, 1.66, 40.83], [-8.11, 9.49, 40.77], [-0.49, 3.42, 40.56], [-8.11, 5.29, 40.38], [1.42, 5.74, 40.15], [-0.49, 3.25, 38.72], [1.42, 5.88, 38.36], [-0.49, 3.4, 36.93], [-8.11, 9.63, 36.69], [1.42, 5.71, 36.52], [-8.11, 5.43, 36.31], [-0.49, 1.69, 36.25], [-0.47, 3.56, 34.51], [1.42, 5.61, 34.49], [-8.13, 5.32, 34.31], [-8.12, 7.18, 34.12], [-0.48, 1.87, 33.78], [-8.16, 5.1, 32.45], [-0.46, 2.07, 31.99], [-8.13, 5.25, 30.67], [1.44, 5.86, 30.3], [-0.13, 1.98, 30.07], [-7.93, 7.29, 30.22], [-6.05, 9.29, 29.93], [-2.39, 5.5, 47.2], [-2.39, 1.83, 46.95], [-2.39, 7.23, 46.72], [-4.3, 3.35, 46.81], [-2.39, 3.83, 46.42], [-2.39, 7.1, 44.93], [-2.39, 4.0, 44.63], [-2.39, 7.28, 43.15], [-2.39, 1.95, 42.93], [-2.39, 3.82, 42.78], [-4.3, 3.54, 42.56], [-2.39, 5.57, 42.48], [-2.39, 7.45, 40.83], [-2.39, 3.71, 40.77], [-4.3, 3.42, 40.56], [-0.49, 5.29, 40.38], [-2.39, 5.74, 40.15], [-4.3, 3.25, 38.72], [-2.39, 5.88, 38.36], [-4.3, 3.4, 36.93], [-2.39, 3.84, 36.69], [-2.39, 5.71, 36.52], [-0.49, 5.43, 36.31], [-2.39, 7.47, 36.25], [-4.29, 3.54, 34.62], [-2.37, 5.6, 34.52], [-0.47, 5.33, 34.26], [-0.46, 7.21, 34.12], [-2.38, 7.62, 33.91], [-0.45, 5.25, 32.38], [-2.35, 7.7, 32.13], [-0.5, 5.45, 30.59], [-2.48, 5.65, 30.35], [-2.61, 7.56, 30.29], [-0.77, 7.31, 29.78], [-0.58, 3.75, 29.85]], "largest_force_eV_per_A": 0.076}, "run_times": ["structure search with the learned potential PET-MAD and D3 (220 atoms): 681 s on 16 vCPUs (AMD EPYC).", "r²SCAN+rVV10 potentials and edges of a bulk crystal in our DFT code, 2 runs (4 to 12 atoms): 5 to 6 s each on 16 vCPUs (AMD EPYC).", "HSE06 band edges of a bulk crystal in our DFT code, 2 runs (4 to 12 atoms): 9 to 10 s each on 16 vCPUs (AMD EPYC).", "r²SCAN+rVV10 relaxation of a slab in our DFT code, 3 runs (108 to 220 atoms): 104 to 1,571 s each on 16 vCPUs (Intel Xeon).", "r²SCAN+rVV10 single point of a slab in our DFT code, 3 runs (108 to 220 atoms): 50 to 570 s each on 16 vCPUs (Intel Xeon)."]}